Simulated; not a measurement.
{"property": "segregation of a dopant, solute or vacancy to a planar fault", "host": "RuAl", "host_structure": "B2", "fault": "antiphase boundary on (1 1 2), with a shift of 1/2[1 1 -1]", "guest": "Mg on a site of Al", "series": ["Guests on sites of Al at the antiphase boundary on (1 1 2), with a shift of 1/2[1 1 -1] in B2 RuAl"], "definition": "A segregation energy is that of the cell with the guest at a site, less that with it at the reference, 11.6 Å from the fault's middle. A negative one means that the fault binds the guest. As the clean fault relaxed, its two sides moved 0.5 Å sideways from the ideal structure's.", "method": "r²SCAN, with plane waves and PAW, in a fixed periodic cell of 160 sites, in which the faults lie 24 Å apart and the guest 8.4 Å from its images. The learned potential PET-MAD, which knows no charge, relaxed 15 starts, with the guest or its neighbours pushed off each site. r²SCAN relaxed every atom, from each ideal site, keeping each start's symmetry. The plane waves faded out smoothly about a cutoff of 450 eV, with Gaussian smearing of 0.2 eV, and energies are taken to zero width. It was relaxed on 3×3×1 k-points, and its energy is on 9×7×2. The DFT code's search for lower electronic states ran on each final structure, on the coarser mesh, and included magnetic ones. PBEsol and RPBE repeated the main sites as single points on r²SCAN's structures, at 360 and 360 eV. The structures were scaled by 0.998 for PBEsol and 1.013 for RPBE, which brings the pure host to that functional's own volume. There is no spin–orbit coupling, and no vibration or temperature. Neighbours are listed out to 3.15 Å, or to 1.22 times the nearest one's distance if that is more.", "known_errors": "These segregation energies haven't been checked against measurements. Wider or longer cells, or denser k-meshes, moved the energies of ten substitutional solutes in nonmagnetic elemental metals by 0.005 eV (5%) on average, and at most by 0.02. Larger cells weren't tried in compounds. A search with three times the starts and no symmetry changed one of 13 cases drawn at random, none of them an interstitial, by over 0.01 eV. That was Ni in TiN, by 0.06, which can leave its site in several directions. A metal's expansion is an estimate, corrected by the finer mesh's stress and a guessed stiffness, and can differ by 0.05 Å from its relaxed structure's.", "segregation_energy_on_the_site_nearest_the_fault's_middle_eV": {"r2SCAN": -0.596, "PBEsol": -0.518, "RPBE": -0.456}, "agreement": "The methods agree on the sign. They span 0.14, or 27% of their mean size.", "sites": [{"height_ang": -0.69, "segregation_energy_eV": {"r2SCAN": -0.596, "PBEsol": -0.518, "RPBE": -0.456}, "r2SCAN": {"without_the_guest": {"neighbours_ang": "1 Ru at 2.486, 2 Ru at 2.511, 1 Ru at 2.580, 1 Ru at 2.591, 2 Al at 2.611, 1 Ru at 2.814, 3 Al at 2.938, 1 Al at 2.968", "bader_charge_e": 1.97}, "neighbours_ang": "2 Ru at 2.583, 1 Ru at 2.588, 1 Ru at 2.604, 2 Al at 2.635, 1 Ru at 2.655, 1 Ru at 2.871, 1 Al at 2.902, 1 Al at 2.967, 2 Al at 2.978", "move_off_the_site_ang": 0.09, "bader_charge_e": 1.59, "segregation_on_the_coarser_mesh_eV": -0.592}}, {"height_ang": -1.89, "segregation_energy_eV": {"r2SCAN": -0.337, "PBEsol": -0.306, "RPBE": -0.276}, "r2SCAN": {"without_the_guest": {"neighbours_ang": "2 Ru at 2.516, 1 Ru at 2.557, 1 Ru at 2.589, 1 Ru at 2.594, 2 Ru at 2.650, 1 Al at 2.876, 1 Ru at 2.903, 2 Al at 2.937, 1 Al at 2.968, 2 Al at 3.023", "bader_charge_e": 2.05}, "neighbours_ang": "2 Ru at 2.577, 1 Ru at 2.630, 2 Ru at 2.638, 2 Ru at 2.664, 1 Al at 2.887, 1 Ru at 2.902, 2 Al at 2.911, 1 Al at 2.934, 2 Al at 3.026", "move_off_the_site_ang": 0.04, "bader_charge_e": 1.6, "segregation_on_the_coarser_mesh_eV": -0.335}}, {"height_ang": -3.09, "segregation_energy_eV": {"r2SCAN": -0.192}, "r2SCAN": {"without_the_guest": {"neighbours_ang": "1 Ru at 2.551, 2 Ru at 2.568, 1 Ru at 2.580, 1 Ru at 2.589, 1 Ru at 2.643, 2 Ru at 2.648, 1 Al at 2.940, 1 Al at 2.945, 2 Al at 2.952, 2 Al at 3.023", "bader_charge_e": 2.1}, "neighbours_ang": "1 Ru at 2.616, 3 Ru at 2.626, 1 Ru at 2.634, 1 Ru at 2.677, 2 Ru at 2.682, 1 Al at 2.912, 2 Al at 2.944, 1 Al at 2.952, 2 Al at 2.999", "move_off_the_site_ang": 0.02, "bader_charge_e": 1.6, "segregation_on_the_coarser_mesh_eV": -0.198}}, {"height_ang": -10.35, "segregation_energy_eV": {"r2SCAN": 0.004}, "r2SCAN": {"without_the_guest": {"neighbours_ang": "8 Ru at 2.583, 3 Al at 2.982, 3 Al at 2.985", "bader_charge_e": 2.12}, "neighbours_ang": "6 Ru at 2.630, 2 Ru at 2.634, 5 Al at 2.967, 1 Al at 2.974", "move_off_the_site_ang": 0.0, "bader_charge_e": 1.6, "segregation_on_the_coarser_mesh_eV": 0.001}}, {"height_ang": -11.57, "role": "the reference", "stands_at_eV": 0.0, "r2SCAN": {"without_the_guest": {"neighbours_ang": "8 Ru at 2.583, 5 Al at 2.982, 1 Al at 2.985", "bader_charge_e": 2.12}, "neighbours_ang": "4 Ru at 2.629, 4 Ru at 2.633, 5 Al at 2.966, 1 Al at 2.973", "move_off_the_site_ang": 0.0, "bader_charge_e": 1.6}}], "relaxation_volume_at_the_reference_from_the_cell's_pressure_r2SCAN_ang3": 3.0, "clean_fault_r2SCAN": {"energy_mJ_per_m2": 942, "expansion_along_the_normal_ang": 0.1, "volume_for_each_site_ang3": 13.33}, "perfect_crystal_r2SCAN": {"space_group": "Pm-3m (221)", "unstrained_cell_to_which_the_indices_refer": {"a_ang": 2.983, "b_ang": 2.983, "c_ang": 2.983, "alpha": 90.0, "beta": 90.0, "gamma": 90.0}, "bulk_modulus_at_fixed_shape_and_sites_GPa": 220}, "structures_r2SCAN": {"about": "The atoms are those nearest the guest, in Å from it, with z along the fault's normal.", "cell_ang": [[8.438, 0.0, 0.0], [0.0, 10.334, 0.0], [0.0, -1.344, 24.459]], "at_a_height_of_-0.69_ang": ["Mg 0.000 0.000 0.000", "Ru 2.146 -0.924 -1.101", "Ru -2.146 -0.924 -1.101", "Ru 0.000 0.919 -2.419", "Ru 0.000 -2.604 0.027", "Al 2.127 0.531 1.462", "Al -2.127 0.531 1.462", "Ru 0.000 2.655 0.057", "Ru 0.000 1.457 2.474", "Al 0.000 -1.153 2.663", "Al 0.000 -1.664 -2.457", "Al 2.102 1.684 -1.269", "Al -2.102 1.684 -1.269", "Ru 2.099 -2.058 1.310", "Ru -2.099 -2.058 1.310", "Ru 2.112 3.089 1.332", "Ru -2.112 3.089 1.332", "Al 2.112 0.045 -3.626", "Al -2.112 0.045 -3.626", "Al 4.219 0.027 -0.058", "Al 2.114 -3.484 -1.286", "Al -2.114 -3.484 -1.286", "Al 0.000 3.498 -2.459", "Ru 2.112 -0.364 3.775", "Ru -2.112 -0.364 3.775", "Ru 0.000 -3.730 2.446"], "at_the_reference": ["Mg 0.000 0.000 0.000", "Ru 0.000 2.627 0.004", "Ru 0.000 -2.628 0.001", "Ru -2.146 -0.876 -1.244", "Ru 2.146 -0.876 -1.244", "Ru -2.145 0.880 1.244", "Ru 2.145 0.880 1.244", "Ru 0.000 -0.875 2.485", "Ru 0.000 0.877 -2.484", "Al -2.098 -1.710 1.211", "Al 2.098 -1.710 1.211", "Al -2.098 1.714 -1.211", "Al 2.098 1.714 -1.211", "Al 0.000 -1.713 -2.424", "Al 0.000 1.714 2.429", "Al 4.219 -0.001 0.000", "Al 0.000 3.453 -2.439", "Al -2.115 -3.452 -1.220", "Al 2.115 -3.452 -1.220", "Al 0.000 -3.451 2.445", "Al -2.115 3.456 1.220", "Al 2.115 3.456 1.220", "Al -2.115 0.007 3.665", "Al 2.115 0.007 3.665", "Al -2.115 0.000 -3.666", "Al 2.115 0.000 -3.666"]}, "run_times": ["r²SCAN relaxation of the perfect crystal, in the DFT code (2 atoms): 15 s on 8 vCPUs (AMD EPYC).", "a search of a boundary's structures on the learned potential PET-MAD (40 atoms): 31 s on 16 vCPUs (Intel Xeon).", "r²SCAN relaxation of a fault, with single points of it and of the perfect crystal, in the DFT code (40 atoms): 887 s on 16 vCPUs (AMD EPYC).", "a search of a guest's sites and forms on the learned potential PET-MAD (160 atoms): 61 s on 16 vCPUs (AMD EPYC).", "r²SCAN runs of the wide cell without a guest, in the DFT code, 2 runs (160 atoms): 185 to 278 s each on 16 vCPUs (AMD EPYC).", "r²SCAN relaxation and single point of a guest at one site, in the DFT code, 5 runs (160 atoms): 1,110 to 3,501 s each on 16 vCPUs (AMD EPYC, Intel Xeon, Intel Xeon 6975P-C).", "PBEsol search for the perfect crystal's volume, in the DFT code (2 atoms): 6 s on 8 vCPUs (AMD EPYC).", "PBEsol single points on r²SCAN's structures, in the DFT code, 3 runs (160 atoms): 490 to 806 s each on 16 vCPUs (Intel Xeon, Intel Xeon 6975P-C).", "RPBE search for the perfect crystal's volume, in the DFT code (2 atoms): 9 s on 8 vCPUs (AMD EPYC).", "RPBE single points on r²SCAN's structures, in the DFT code, 3 runs (160 atoms): 472 to 518 s each on 16 vCPUs (AMD EPYC)."]}